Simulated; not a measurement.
{"formula": "K2Li2SiO4", "space_group": "P-1", "property": "orbital make-up of the electronic states", "method": {"name": "r²SCAN, with Löwdin's projections of the states", "program": "our DFT code", "known_error": "In our tests on 61 crystals, our DFT code and VASP agreed within 0.05 eV on a centre and 1 point on a share nine times in ten, but another choice of orbitals often changes a share by 10 to 60% of itself, and typically moves a centre by 0.1 eV, or by 0.3 for an early metal's d and 0.7 for a metal's p."}, "notes": ["Our DFT code projects the states on free atoms' orbitals, made orthogonal by Löwdin's method, and our own script averages over energy, so counts and shares are approximate.", "A shell's centre is the mean energy of the middle 80% of its filled states, over all its element's atoms, and its marks are the means around their 10% and 90% points. Its count includes its share of the bonds, so a formally empty shell has one too.", "What a shell has below the lowest energy that is counted, as in the 2s bands of N, O and F, is left out, so its count can be short.", "Energies are from the valence-band top, and states are counted down to −12 eV, or −17 for K 3p. A shell may have gaps between its marks, so its centre is a mean and needn't be a level. Weight in a distant band can pull a mark far out, and the centre too.", "The shares of the highest filled and the lowest empty state are means over any states that are degenerate with them. Those within 0.3 eV can differ, since a flatter band nearby can outweigh that state.", "The remaining notes are on the crystal's structure and ground state.", "The gap in r²SCAN is typically 20 to 30% too narrow, by our tests."], "caution": "Some of these results are doubtful; see the notes after them.", "structure": {"cell": {"a": 5.371, "b": 5.559, "c": 8.338, "alpha": 83.03, "beta": 73.35, "gamma": 83.74}, "sites": [["K", "2i", 0.023, 0.1508, 0.2596], ["K", "2i", 0.2884, 0.7267, 0.0243], ["Li", "2i", 0.1962, 0.5955, 0.419], ["Li", "2i", 0.4254, 0.1873, 0.4378], ["Si", "2i", 0.351, 0.3104, 0.7312], ["O", "2i", 0.1337, 0.3587, 0.622], ["O", "2i", 0.2267, 0.1999, 0.9222], ["O", "2i", 0.4092, 0.8709, 0.3784], ["O", "2i", 0.4904, 0.5602, 0.729]], "relaxed_in": "r²SCAN", "starting_structure": "a guess, made by putting other elements into another crystal's structure, and relaxing or resizing it with learned potentials"}, "values": {"filled_shells": {"K 3p": {"electrons_per_atom": 5.9, "centre_eV": -12.28, "lower_mark_eV": -12.7, "upper_mark_eV": -11.7}, "Si 3p": {"electrons_per_atom": 0.9, "centre_eV": -3.37, "lower_mark_eV": -3.8, "upper_mark_eV": -2.0}, "O 2p": {"electrons_per_atom": 5.3, "centre_eV": -1.83, "lower_mark_eV": -4.1, "upper_mark_eV": -0.3}}, "shares_within_0.3_eV_of_the_valence_band_top_percent": {"O 2p": 97, "the rest": 3}, "shares_within_0.3_eV_of_the_conduction_band_bottom_percent": {"O 2p": 2, "Si 3p": 1, "the rest": 97}, "shares_of_the_highest_filled_state_percent": {"O 2p": 98, "the rest": 2}, "shares_of_the_lowest_empty_state_percent": {"Si 3p": 1, "the rest": 99}}, "ground_state": {"method": "r²SCAN", "program": "our DFT code", "energy_above_hull_meV_per_atom": 0, "magnetic_order": "none"}, "notes_on_the_results": {"notes": ["The highest energy at which K 3p holds most of the states is −11.56 eV, and the next band begins 5.95 eV above that.", "The rest of the states lies in shells that aren't named, such as most elements' outer s, or in no orbital, as between the atoms. At the conduction-band bottom it is so large that the named shells are a poor description. Most metals' empty p shells aren't projected on, so their neighbours' counts and shares take in part of that weight."]}, "run_times": {"this_property": ["Our DFT code, r²SCAN single point with density of states (18 atoms, 100 k-points, 770-point k-mesh for the density of states): 65 s on 16 vCPUs (Intel Xeon)."]}}